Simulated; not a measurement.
{"formula": "Hf2Ir3Al9", "space_group": "Cmcm", "property": "plasma frequency and Fermi velocity", "method": {"name": "r²SCAN", "program": "The DFT code and BoltzTraP2 26.3.1", "known_error": "In our tests on 28 metals, its plasma frequencies missed the measured ones by 13% in the median and were mostly too high, most of all in the magnets Fe and FeSn, at 1.7 and 2.6 times the measured."}, "notes": ["BoltzTraP2 interpolated the bands from 4158 irreducible k-points. The sums over the Fermi surface are at 300 K, without spin–orbit coupling. The plasma frequency is Drude's, unscreened. All electrons are taken to have one mean free path λ, which isn't calculated. Correlations that make electrons heavier are left out."], "caution": "Some of these results are doubtful; see the notes after them.", "values": {"plasma_frequency_eV": 1.31, "rms_fermi_velocity_1e5_m_per_s": 3.38, "resistivity_times_mean_free_path_1e-16_ohm_m2": 106, "lowest_plasma_frequency_eV": 1.22, "highest_plasma_frequency_eV": 1.44, "resistivity_times_mean_free_path_along_best_axis_1e-16_ohm_m2": 87.8, "resistivity_times_mean_free_path_along_worst_axis_1e-16_ohm_m2": 129}, "structure": {"cell": {"a": 12.841, "b": 7.449, "c": 9.137}, "sites": [["Hf", "8g", 0.1605, 0.1671, 0.25], ["Ir", "4a", 0, 0, 0], ["Ir", "8e", 0.3267, 0, 0], ["Al", "4c", 0, 0.8746, 0.25], ["Al", "8f", 0, 0.332, 0.057], ["Al", "8g", 0.1072, 0.5537, 0.25], ["Al", "16h", 0.1682, 0.1667, 0.577]], "relaxed_in": "r²SCAN", "starting_structure": "a guess, made by putting other elements into another crystal's structure, and relaxing or resizing it with learned potentials"}, "ground_state": {"method": "r²SCAN", "program": "dft", "energy_above_hull_meV_per_atom": 0, "magnetic_order": "none"}, "notes_on_the_results": {"notes": ["The plasma frequency is 1.44 eV along b, 1.26 along a and 1.22 along c, with a root mean square of 1.31. On their own k-mesh, these sums have 0.090 states per eV and atom at the Fermi level.", "The resistivity times λ is 87.8 × 10⁻¹⁶ Ω m² along b, 110 along a and 129 along c, with a harmonic mean of 106.", "In this method it has few carriers, whose number rests on a slight overlap of the bands, so these figures are only rough."]}, "run_times": {"this_property": ["r²SCAN single point with band energies, 16 runs (28 atoms, 135 k-points): from 16 s (bands at 97 k-points) to 2.6 min (bands at 831 k-points) on 16 vCPUs, summing to 21 min.", "BoltzTraP2, band interpolation and Boltzmann transport, 5 runs (28 atoms, 7 bands): from 2 s (40 irreducible k-points) to 13 s (1,546 irreducible k-points) on 4 vCPUs (AMD EPYC), summing to 23 s.", "BoltzTraP2, band interpolation and Boltzmann transport (28 atoms, 7 bands, 4,158 irreducible k-points): 54 s on 32 vCPUs (AMD EPYC).", "Together these used 6.2 vCPU-hours."]}}